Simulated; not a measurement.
{"material": "Pbam Pb₃O₄(100) on Fd-3m Ge(110)", "family": "junctions of semiconductors and insulators", "design": {"substrate": "Ge", "film": "Pb3O4", "fit": 1}, "method": "One abrupt interface between two stoichiometric slabs in vacuum, at 0 K, with the film strained to the substrate. Indices are on the axes of each space group's standard setting. Each crystal was relaxed beforehand in r²SCAN+rVV10 in VASP. The learned potential PET-MAD ranked its faces and endings, and with D3 chose the arrangement, and but for magnetic metals and some other magnets set the film's thinning and inner displacements and each slab's far face, which DFT holds as they are. r²SCAN+rVV10 in our DFT code (PAW, 480 eV, dipole correction) relaxed up to 6 Å on each side of the interface, and the same atoms of each slab alone, for up to three pairs of endings. The values are those of the pair with the highest work of separation less the cost of its two cuts, which is the potential's less what the bare slabs gain in DFT. Band edges are those of the unstrained bulk crystals in HSE06, plus any spin–orbit shift from r²SCAN in VASP, lined up by the atoms' potentials in each slab's middle, and followed to the interface along any field there.", "check_against_measurements": {"summary": "The valence offsets were compared with published measurements on 103 pairs, whatever face was measured, and the conduction offsets on 40, many of them derived from measured gaps. They were 0.91 and 0.93 eV off (root mean square). Half of the valence offsets were within 0.38 eV, but 19 missed by over 1 eV, and the worst by 3.9 eV. Sorted afterwards, those with a face that is said to be made neutral by a partly filled plane, or with a warning of a field, did no better than predicting no change, and those with a gap of over 6 eV were about 1.2 eV off. The work and the dipole are unchecked. About a fifth of the library was added after this comparison: most of its magnets, ordered alloys and semimetals, every crystal of over 24 atoms, and those with Pr, Nd or a noble gas.", "properties": {"valence offset": {"bar": "missed, with a mean error in a change of 0.92 eV, against a bar of 0.35 and 1.76 for predicting no change", "least_change_taken_as_resolved": "0.95 eV"}, "conduction offset": {"bar": "missed, with a mean error in a change of 0.70 eV, against a bar of 0.35 and 1.42 for predicting no change", "least_change_taken_as_resolved": "0.95 eV"}}}, "known_limit": "Our DFT code often warns that a k-mesh, which is shifted off Γ, lacks the crystal's symmetry. For 107 bulk crystals with that warning, the HSE06 gaps were within 0.1 eV of VASP's. Its effect on the slabs is untested.", "warnings": ["Nothing tests how far the two crystals would react in time, or whether this interface could be grown. Other faces, endings or oxygen contents can give very different values."], "caution": "Some of these results are doubtful; see the notes after them.", "substrate": {"formula": "Ge", "space_group": "Fd-3m", "lattice_lengths_A": [5.658, 5.658, 5.658], "face": "(110)", "cells_in_the_ending": 1, "outer_planes_before_relaxing": "Ge₂, Ge₂ at 2.0 Å", "hse06_gap_eV": 0.67, "r2scan_rvv10_gap_without_spin_orbit_coupling_eV": 0.44, "spin_orbit_coupling_included": true, "bare_ionisation_energy_eV": 4.54, "bare_electron_affinity_eV": 3.87}, "film": {"formula": "Pb3O4", "space_group": "Pbam", "lattice_lengths_A": [6.808, 9.883, 3.439], "face": "(100)", "cells_in_the_ending": 1, "outer_planes_before_relaxing": "O₂, Pb₃ at 1.1 Å, O₂ at 2.2 Å", "on_the_relaxed_bare_face": "each element's outermost atom lies at a depth of 0.0 Å for O and 0.9 Å for Pb", "note": "The lattice lengths are the unstrained crystal's, and the bare levels the strained film's.", "hse06_gap_eV": 1.74, "r2scan_rvv10_gap_without_spin_orbit_coupling_eV": 1.23, "spin_orbit_coupling_included": true, "bare_ionisation_energy_eV": 6.45, "bare_electron_affinity_eV": 4.71}, "fit": "2 cells of Pb₃O₄(100) on 3 of Ge(110), with [001] along [1-1-2], in 67.9 Å² and 170 atoms; the film is strained by +0.8% and −0.8% in the plane and +0.0% along its normal", "values": {"valence_offset_eV": -1.38, "conduction_offset_eV": -0.3, "work_of_separation_J_per_m2": 1.83, "shortest_distance_across_A": 1.77, "interface_dipole_eV": 0.54, "alignment": "staggered (type II), with the lower conduction edge in Pb₃O₄ and the higher valence edge in Ge"}, "standard_errors": {}, "definitions": {"valence_offset_eV": "The film's valence edge less the substrate's.", "conduction_offset_eV": "The film's conduction edge less the substrate's.", "work_of_separation_J_per_m2": "The energy to part the interface into two relaxed slabs, with the film still strained.", "shortest_distance_across_A": "The shortest distance between an atom of the substrate and one of the film.", "interface_dipole_eV": "How far joining raises the film's levels against the substrate's, from where a common vacuum level puts them."}, "search": ["the learned potential PET-MAD, with D3's dispersion, relaxed 32 placings, and has a work of separation of 1.83 J/m² for this one", "Ge ends, before relaxing and in one cell of its face, in Ge₂, Ge₂ at 2.0 Å", "Pb₃O₄ ends, before relaxing and in one cell of its face, in O₂, Pb₃ at 1.1 Å, O₂ at 2.2 Å", "the far face of Ge, away from the interface, is capped with hydrogen, which the count of atoms includes"], "other_endings": [], "bonding": "shortest distance across 1.77 Å (O–Ge, the film's atom first); contacts within 1.17 times their covalent radii and 0.7 Å of both atoms' shortest: O–Ge 5.9 per nm² at 1.77–1.80 Å", "structure": {"cell_A": [[4.001, 5.658, 0.0], [-8.002, 5.658, 0.0], [0.0, 0.0, 60.48]], "symbols": "Ge Ge Ge Ge Ge Ge Ge Ge Ge Ge Ge Ge Ge Ge Ge Ge Ge Ge Ge Ge Ge Ge H H Ge Ge Ge Ge Ge Ge Ge Ge Ge Ge Ge Ge Ge Ge Ge Ge Ge Ge Ge Ge Ge Ge H H Ge Ge Ge Ge Ge Ge Ge Ge Ge Ge Ge Ge Ge Ge Ge Ge Ge Ge Ge Ge Ge Ge H H O O Pb Pb Pb O O O O Pb Pb Pb O O O O Pb Pb Pb O O O O Pb Pb Pb O O O O Pb Pb Pb O O O O Pb Pb Pb O O O O Pb Pb Pb O O O O Pb Pb Pb O O O O Pb Pb Pb O O O O Pb Pb Pb O O O O Pb Pb Pb O O O O Pb Pb Pb O O O O Pb Pb Pb O O O O Pb Pb Pb O O", "substrate_atoms": 72, "positions_from_the_learned_potential_A": [[-2.0, 9.89, 8.54], [-4.0, 8.51, 8.54], [-4.0, 7.08, 10.51], [-2.0, 5.66, 10.51], [-6.0, 4.25, 12.51], [-4.0, 8.49, 12.51], [-4.0, 7.07, 14.51], [-6.0, 5.66, 14.51], [-6.0, 4.24, 16.51], [-4.0, 8.49, 16.51], [-4.0, 7.07, 18.51], [-2.0, 5.66, 18.51], [-6.0, 4.24, 20.51], [-4.0, 8.49, 20.51], [-4.0, 7.07, 22.51], [-6.0, 5.66, 22.51], [-1.99, 9.88, 24.48], [-4.0, 8.47, 24.53], [-4.02, 7.06, 26.54], [-1.99, 5.68, 26.51], [-1.89, 9.8, 28.37], [-3.98, 8.49, 28.55], [-6.0, 5.14, 7.29], [-3.99, 7.6, 7.3], [2.0, 4.23, 8.54], [0.0, 2.85, 8.54], [0.0, 1.42, 10.51], [-6.0, 5.66, 10.51], [2.0, 4.25, 12.51], [0.0, 2.83, 12.51], [0.0, 1.41, 14.51], [2.0, 5.66, 14.51], [2.0, 4.24, 16.51], [0.0, 2.83, 16.51], [0.0, 1.41, 18.51], [-6.0, 5.66, 18.51], [2.0, 4.24, 20.51], [0.0, 2.83, 20.51], [0.0, 1.41, 22.51], [2.0, 5.66, 22.51], [2.0, 4.24, 24.52], [-0.01, 2.81, 24.56], [0.02, 1.4, 26.59], [-5.99, 5.63, 26.46], [1.98, 4.32, 28.52], [-0.04, 2.9, 28.58], [2.0, 5.14, 7.29], [0.01, 1.94, 7.3], [-2.0, 4.23, 8.54], [-4.0, 2.85, 8.54], [0.0, 7.08, 10.51], [2.0, 5.66, 10.51], [-2.0, 4.25, 12.51], [-4.0, 2.83, 12.51], [-0.0, 7.07, 14.51], [-2.0, 5.66, 14.51], [-2.0, 4.24, 16.51], [-4.0, 2.83, 16.51], [-0.0, 7.07, 18.51], [2.0, 5.66, 18.51], [-2.0, 4.24, 20.51], [-4.0, 2.83, 20.51], [-0.0, 7.07, 22.51], [-2.0, 5.66, 22.51], [-2.01, 4.25, 24.52], [0.0, 8.46, 24.54], [0.02, 7.12, 26.61], [2.01, 5.67, 26.5], [-2.17, 4.08, 28.32], [-0.03, 8.23, 28.83], [-2.0, 5.14, 7.29], [0.01, 7.6, 7.3], [-3.98, 9.47, 53.19], [0.67, 4.05, 53.14], [-2.28, 8.26, 52.14], [-5.75, 8.6, 52.27], [0.81, 6.07, 52.16], [-4.18, 7.49, 51.15], [2.48, 4.9, 51.09], [-1.52, 7.73, 49.89], [-0.25, 4.71, 49.8], [-3.32, 9.0, 48.81], [-1.79, 5.8, 48.78], [1.73, 5.44, 48.76], [-3.36, 6.9, 47.78], [-0.08, 6.72, 47.67], [-4.08, 9.54, 46.49], [0.65, 4.07, 46.39], [-2.29, 8.27, 45.44], [-5.8, 8.63, 45.38], [0.69, 6.16, 45.33], [-4.24, 7.53, 44.38], [2.49, 4.88, 44.27], [-1.52, 7.72, 43.09], [-0.25, 4.71, 42.98], [-3.31, 8.99, 42.03], [-1.8, 5.8, 41.98], [1.71, 5.44, 41.92], [-3.36, 6.9, 40.97], [-0.08, 6.72, 40.86], [-4.08, 9.54, 39.68], [0.65, 4.07, 39.58], [-2.29, 8.27, 38.63], [-5.8, 8.63, 38.57], [0.69, 6.16, 38.52], [-4.24, 7.53, 37.57], [2.49, 4.88, 37.46], [-1.52, 7.72, 36.28], [-0.25, 4.71, 36.17], [-3.4, 9.06, 35.53], [-1.82, 5.79, 35.22], [1.68, 5.48, 35.02], [-3.2, 6.9, 34.02], [-0.13, 6.76, 34.07], [-4.15, 9.39, 33.15], [0.46, 4.13, 32.78], [-2.35, 8.42, 32.44], [-5.82, 8.72, 31.68], [0.43, 6.23, 31.75], [-3.76, 7.62, 30.09], [1.92, 5.4, 29.91], [-5.98, 6.64, 53.19], [-1.33, 1.23, 53.14], [-4.28, 5.43, 52.14], [-7.75, 5.77, 52.27], [-1.19, 3.24, 52.16], [-6.18, 4.66, 51.15], [0.48, 2.07, 51.09], [-3.52, 4.9, 49.89], [-2.25, 1.88, 49.8], [-5.32, 6.17, 48.81], [-3.79, 2.98, 48.78], [-0.27, 2.61, 48.76], [-5.36, 4.07, 47.78], [-2.08, 3.89, 47.67], [-6.08, 6.71, 46.49], [-1.35, 1.24, 46.39], [-4.29, 5.44, 45.44], [-7.8, 5.8, 45.38], [-1.31, 3.33, 45.33], [-6.24, 4.7, 44.38], [0.49, 2.05, 44.27], [-3.52, 4.89, 43.09], [-2.25, 1.88, 42.98], [-5.31, 6.16, 42.03], [-3.8, 2.98, 41.98], [-0.29, 2.61, 41.92], [-5.36, 4.07, 40.97], [-2.08, 3.89, 40.86], [-6.08, 6.71, 39.68], [-1.35, 1.24, 39.58], [-4.29, 5.44, 38.63], [-7.8, 5.8, 38.57], [-1.31, 3.33, 38.52], [-6.24, 4.7, 37.57], [0.49, 2.05, 37.46], [-3.52, 4.89, 36.28], [-2.25, 1.88, 36.17], [-5.33, 6.24, 34.62], [-3.81, 3.0, 35.24], [-0.28, 2.61, 35.19], [-5.4, 4.01, 34.17], [-2.13, 3.86, 34.09], [-5.8, 6.51, 32.4], [-1.58, 1.27, 32.56], [-4.23, 5.63, 31.03], [0.02, 0.13, 31.25], [-1.51, 3.41, 31.89], [-5.93, 5.32, 29.7], [-0.01, 2.22, 30.21]], "relaxed_positions_A": [[-2.0, 9.89, 8.54], [-4.0, 8.51, 8.54], [-4.0, 7.08, 10.51], [-2.0, 5.66, 10.51], [-6.0, 4.25, 12.51], [-4.0, 8.49, 12.51], [-4.0, 7.07, 14.51], [-6.0, 5.66, 14.51], [-6.0, 4.24, 16.51], [-4.0, 8.49, 16.51], [-4.0, 7.07, 18.51], [-2.0, 5.66, 18.51], [-6.0, 4.24, 20.51], [-4.0, 8.49, 20.51], [-4.0, 7.07, 22.51], [-6.0, 5.66, 22.51], [-1.99, 9.89, 24.48], [-4.0, 8.48, 24.53], [-4.03, 7.09, 26.55], [-2.0, 5.72, 26.53], [-1.89, 9.81, 28.37], [-3.95, 8.49, 28.59], [-6.0, 5.14, 7.29], [-3.99, 7.6, 7.3], [2.0, 4.23, 8.54], [0.0, 2.85, 8.54], [0.0, 1.42, 10.51], [-6.0, 5.66, 10.51], [2.0, 4.25, 12.51], [0.0, 2.83, 12.51], [0.0, 1.41, 14.51], [2.0, 5.66, 14.51], [2.0, 4.24, 16.51], [0.0, 2.83, 16.51], [0.0, 1.41, 18.51], [-6.0, 5.66, 18.51], [2.0, 4.24, 20.51], [0.0, 2.83, 20.51], [0.0, 1.41, 22.51], [2.0, 5.66, 22.51], [2.01, 4.23, 24.5], [0.0, 2.82, 24.54], [0.03, 1.37, 26.53], [-5.98, 5.62, 26.45], [1.99, 4.3, 28.52], [0.0, 2.86, 28.53], [2.0, 5.14, 7.29], [0.01, 1.94, 7.3], [-2.0, 4.23, 8.54], [-4.0, 2.85, 8.54], [0.0, 7.08, 10.51], [2.0, 5.66, 10.51], [-2.0, 4.25, 12.51], [-4.0, 2.83, 12.51], [0.0, 7.07, 14.51], [-2.0, 5.66, 14.51], [-2.0, 4.24, 16.51], [-4.0, 2.83, 16.51], [0.0, 7.07, 18.51], [2.0, 5.66, 18.51], [-2.0, 4.24, 20.51], [-4.0, 2.83, 20.51], [0.0, 7.07, 22.51], [-2.0, 5.66, 22.51], [-2.0, 4.24, 24.52], [0.0, 8.47, 24.54], [0.06, 7.09, 26.58], [2.02, 5.64, 26.48], [-2.16, 3.91, 28.14], [-0.04, 8.23, 28.83], [-2.0, 5.14, 7.29], [0.01, 7.6, 7.3], [-4.0, 9.47, 53.11], [0.66, 4.05, 53.07], [-2.29, 8.26, 52.07], [-5.77, 8.59, 52.2], [0.8, 6.07, 52.08], [-4.2, 7.49, 51.07], [2.47, 4.9, 51.01], [-1.53, 7.73, 49.82], [-0.26, 4.71, 49.72], [-3.34, 9.0, 48.73], [-1.81, 5.8, 48.7], [1.71, 5.43, 48.69], [-3.37, 6.9, 47.7], [-0.1, 6.72, 47.6], [-4.1, 9.54, 46.42], [0.63, 4.07, 46.31], [-2.3, 8.27, 45.36], [-5.82, 8.63, 45.31], [0.67, 6.16, 45.25], [-4.26, 7.53, 44.3], [2.47, 4.88, 44.19], [-1.53, 7.72, 43.01], [-0.26, 4.7, 42.91], [-3.33, 8.99, 41.95], [-1.81, 5.8, 41.9], [1.7, 5.44, 41.85], [-3.37, 6.9, 40.89], [-0.1, 6.72, 40.79], [-4.1, 9.54, 39.61], [0.63, 4.07, 39.5], [-2.3, 8.27, 38.55], [-5.82, 8.63, 38.5], [0.67, 6.16, 38.44], [-4.26, 7.53, 37.49], [2.47, 4.88, 37.38], [-1.53, 7.72, 36.2], [-0.26, 4.7, 36.1], [-3.41, 9.06, 35.4], [-1.83, 5.79, 35.13], [1.65, 5.49, 34.9], [-3.21, 6.9, 33.95], [-0.14, 6.75, 34.0], [-4.15, 9.37, 33.07], [0.45, 4.09, 32.72], [-2.35, 8.39, 32.33], [-5.84, 8.69, 31.61], [0.41, 6.19, 31.63], [-3.69, 7.58, 30.11], [1.89, 5.41, 29.89], [-6.0, 6.64, 53.11], [-1.35, 1.22, 53.07], [-4.29, 5.43, 52.07], [-7.77, 5.77, 52.2], [-1.2, 3.24, 52.08], [-6.2, 4.66, 51.07], [0.47, 2.07, 51.01], [-3.53, 4.9, 49.82], [-2.26, 1.88, 49.72], [-5.34, 6.17, 48.73], [-3.81, 2.97, 48.7], [-0.29, 2.61, 48.69], [-5.37, 4.07, 47.7], [-2.1, 3.89, 47.6], [-6.1, 6.71, 46.42], [-1.37, 1.24, 46.31], [-4.3, 5.44, 45.36], [-7.82, 5.8, 45.31], [-1.33, 3.33, 45.25], [-6.26, 4.7, 44.3], [0.47, 2.05, 44.19], [-3.53, 4.89, 43.01], [-2.26, 1.87, 42.91], [-5.33, 6.16, 41.95], [-3.81, 2.97, 41.9], [-0.3, 2.61, 41.85], [-5.37, 4.07, 40.89], [-2.1, 3.89, 40.79], [-6.1, 6.71, 39.61], [-1.37, 1.24, 39.5], [-4.3, 5.44, 38.55], [-7.82, 5.8, 38.5], [-1.33, 3.33, 38.44], [-6.26, 4.7, 37.49], [0.47, 2.05, 37.38], [-3.53, 4.89, 36.2], [-2.26, 1.87, 36.1], [-5.34, 6.24, 34.62], [-3.83, 2.99, 35.16], [-0.31, 2.63, 35.08], [-5.41, 4.02, 34.1], [-2.14, 3.86, 34.01], [-5.86, 6.53, 32.41], [-1.63, 1.27, 32.48], [-4.26, 5.62, 31.08], [0.01, 0.1, 31.17], [-1.51, 3.38, 31.78], [-5.92, 5.32, 29.72], [-0.05, 2.18, 30.17]], "largest_force_eV_per_A": 0.073}, "notes_on_the_results": {"warnings": ["Alone, the slab of Ge has states deep in its gap, as a face that isn't fully reconstructed does. Its bare levels, the dipole and the work may therefore be far from a real surface's, and so may the line-up where the crystals hardly bond."]}, "run_times": ["structure search with the learned potential PET-MAD and D3 (170 atoms): 375 s on 16 vCPUs (AMD EPYC).", "r²SCAN+rVV10 potentials and edges of a bulk crystal in our DFT code, 2 runs (2 to 14 atoms): 3 to 8 s each on 16 vCPUs (AMD EPYC).", "HSE06 band edges of a bulk crystal in our DFT code, 2 runs (2 to 14 atoms): 4 to 11 s each on 16 vCPUs (AMD EPYC, Intel Xeon).", "r²SCAN+rVV10 relaxation of a slab in our DFT code, 3 runs (72 to 170 atoms): 42 to 396 s each on 16 vCPUs (AMD EPYC).", "r²SCAN+rVV10 single point of a slab in our DFT code, 3 runs (72 to 170 atoms): 36 to 231 s each on 16 vCPUs (AMD EPYC)."]}